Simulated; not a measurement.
{"what": "Loss of a proton from Sb(III) with 1 × chloride, at a net charge of −1", "ligand": {"name": "chloride", "as_a_neutral_molecule": "HCl", "SMILES_without_its_movable_protons,_and_with_its_donors_numbered": "[Cl-:1]"}, "about": "An equilibrium in water at 25 °C and infinite dilution, of the sort that decides what wet etches, cleans and polishes dissolve and keep in solution. A complex here has one central atom, and is given in its lowest form found, with whatever number of bound waters that has. Ions and ligands are crossed to fill series, so many of these species would really precipitate, polymerise or react further, or form too slowly to be seen, and none of that is considered.", "series": ["Loss of a proton from M(III) with 1 × chloride, at a net charge of −1", "Loss of a proton from Sb(III) with 1 × L, at a net charge of −1", "Loss of a proton from Sb(III) with n × chloride, at a net charge of −1", "Loss of a proton from Sb(III) with 1 × chloride, at a net charge of q"], "method": "The learned potential OrbMol-v2, with a cheap continuum and corrections from DFT, searched the number of bound waters, the donors, the protons' places, the shape and the conformation. The lowest forms were then relaxed in B3LYP-D4 by PySCF, in C-PCM water with SMD's radii, with def2-SVP on H to F, def2-TZVP on heavier atoms (less the main groups' f functions), and diffuse functions on N, chalcogens and halogens.", "no_result": "No stable form of Sb(III) with 1 × chloride, at a net charge of −2, was found. As DFT relaxed it: in 6 attempts, a ligand came off the centre. That doesn't show that there is none.", "run_times": ["a search by a learned potential (OrbMol-v2, with a cheap continuum), with single points by B3LYP-D4 in C-PCM water in PySCF, 3 runs (3 to 10 atoms): 18 to 88 s each on 8 vCPUs (AMD EPYC).", "relaxation of the likeliest forms by B3LYP-D4 in C-PCM water, in PySCF, 3 runs (3 to 10 atoms): 17 to 131 s each on 4 vCPUs (AMD EPYC, Intel Xeon).", "a search by a learned potential (OrbMol-v2, with a cheap continuum), with single points and forces by B3LYP-D4 in C-PCM water in PySCF, 2 runs (10 to 11 atoms): 67 to 84 s each on 8 vCPUs (AMD EPYC, Intel Xeon).", "relaxation of the likeliest forms by B3LYP-D4 in C-PCM water, in PySCF (11 atoms): 81 s on 8 vCPUs (AMD EPYC).", "vibrations by B3LYP-D4 in C-PCM water, in PySCF, 2 runs (3 to 8 atoms): 5 to 137 s each on 4 vCPUs (AMD EPYC).", "def2-TZVPD single points in PySCF, in four functionals in SMD water, and in ωB97M-V also in C-PCM and a vacuum, 4 runs (3 to 8 atoms): 11 to 114 s each on 4 vCPUs (AMD EPYC).", "a search for forms with more bound waters by a learned potential (OrbMol-v2, with a cheap continuum), with single points by B3LYP-D4 in C-PCM water in PySCF (11 atoms): 32 s on 8 vCPUs (AMD EPYC).", "a search of outer waters by a learned potential (OrbMol-v2, with a cheap continuum) (44 atoms): 416 s on 32 vCPUs (Intel Xeon).", "relaxation with outer waters by B3LYP-D4 in C-PCM water, in PySCF (44 atoms): 406 s on 16 vCPUs (Intel Xeon).", "vibrations with outer waters by B3LYP-D4 in C-PCM water, in PySCF (44 atoms): 1,953 s on 32 vCPUs (AMD EPYC).", "def2-TZVPD single points in PySCF, in three functionals in SMD water (44 atoms): 762 s on 16 vCPUs (AMD EPYC)."]}